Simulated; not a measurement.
{"formula": "CaCuGa", "space_group": "Imm2", "property": "plasma frequency and Fermi velocity", "method": {"name": "r²SCAN", "program": "The DFT code and BoltzTraP2 26.3.1", "known_error": "In our tests on 28 metals, its plasma frequencies missed the measured ones by 13% in the median and were mostly too high, most of all in the magnets Fe and FeSn, at 1.7 and 2.6 times the measured."}, "notes": ["BoltzTraP2 interpolated the bands from 712 irreducible k-points. The sums over the Fermi surface are at 300 K, without spin–orbit coupling. The plasma frequency is Drude's, unscreened. All electrons are taken to have one mean free path λ, which isn't calculated. Correlations that make electrons heavier are left out."], "values": {"plasma_frequency_eV": 4.11, "rms_fermi_velocity_1e5_m_per_s": 5.6, "resistivity_times_mean_free_path_1e-16_ohm_m2": 18.4, "lowest_plasma_frequency_eV": 3.05, "highest_plasma_frequency_eV": 5.0, "resistivity_times_mean_free_path_along_best_axis_1e-16_ohm_m2": 14.2, "resistivity_times_mean_free_path_along_worst_axis_1e-16_ohm_m2": 28.8}, "structure": {"cell": {"a": 4.42, "b": 7.198, "c": 7.335}, "sites": [["Ca", "2a", 0, 0, 0], ["Ca", "2b", 0, 0.5, 0.1065], ["Cu", "4d", 0, 0.1898, 0.3883], ["Ga", "4d", 0, 0.3144, 0.7171]], "relaxed_in": "r²SCAN", "starting_structure": "a guess, made by putting other elements into another crystal's structure, and relaxing or resizing it with learned potentials"}, "ground_state": {"method": "r²SCAN", "program": "dft", "energy_above_hull_meV_per_atom": 0, "magnetic_order": "none"}, "notes_on_the_results": {"notes": ["The plasma frequency is 5.00 eV along a, 4.04 along c and 3.05 along b, with a root mean square of 4.11. On their own k-mesh, these sums have 0.40 states per eV and atom at the Fermi level.", "The resistivity times λ is 14.2 × 10⁻¹⁶ Ω m² along a, 17.4 along c and 28.8 along b, with a harmonic mean of 18.4."]}, "run_times": {"this_property": ["r²SCAN single point with band energies (6 atoms, 384 k-points, bands at 120 k-points): 21 s on 4 vCPUs (AMD EPYC).", "r²SCAN single point with band energies, 4 runs (6 atoms, 384 k-points): from 15 s (bands at 317 k-points) to 19 s (bands at 712 k-points) on 16 vCPUs (AMD EPYC), summing to 68 s.", "BoltzTraP2, band interpolation and Boltzmann transport, 3 runs (6 atoms, 4 bands): from 6 s (317 irreducible k-points) to 9 s (712 irreducible k-points) on 4 vCPUs (AMD EPYC), summing to 23 s.", "Together these used 21 vCPU-minutes."]}}